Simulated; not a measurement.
{"series": "Reactions of Ti(CH3CH(CH3)O)4 in the gas: abstraction at C–H", "what_changes": "the other molecule", "about": "These values are gathered from the members' own records, and the series may have further members that aren't given here. A pair of members is compared in the methods that have both. The methods disagree on it if two put it in opposite orders, each by more than any stated margin, and it's otherwise too close to tell if one is within that margin. Signs are counted likewise. A percentage is null where the mean size is within the margin. Agreement between methods doesn't show that they're right.", "quantities": [{"quantity": "the reaction's enthalpy at 298 K, in kJ/mol", "methods_and_checks": ["Single points in def2-TZVPD in PySCF, on ωB97X-D3(BJ) structures (or in a few cases ωB97X-V's) that the learned potential OrbMol-v2 proposed, with harmonic thermal terms. Each is one reaction of free molecules in the gas, which was listed by rule, and the pair may react faster in another way. Against measurements on small molecules, ωB97M-V missed three of our five marks. Its reaction enthalpies are off by 7 kJ/mol on average (8%) in 27 cases with no transition metal, which passed, and by 20 (24%) in 14 with one, which missed. Its 16 rates of abstraction are off threefold on average, which passed. Its 12 other rates are off twentyfold, and their changes between like cases by 106%, which missed. The worst are its only two of transition metals: Ti(NMe2)4 with NH3 is ten million times too slow, for no known reason, and Fe(CO)4 with H2, which changes spin, 20,000 times too fast. Its 20 activation energies are off by 7 kJ/mol (42%), which missed. In that order CCSD(T), which lacks that Ti case, is off by 6%, 16%, elevenfold, eightfold and 21%. Four more cases have no calculated rate. Nearly all the rates are of silanes and germanes, and none is of Mo, W, Ru, Rh or Ir, nor of an exchange between centres, a silylation, an addition to an oxo or a transfer of O."], "members": [{"member": "Ti(CH3CH(CH3)O)4 + CH3 → Ti(CH3CH(CH2)O)(CH3CH(CH3)O)3 + CH4", "ωB97M-V": -9.2, "PW6B95-D3(BJ)": -11.0, "PBE0-D3(BJ)": -10.8, "r²SCAN-D4": -11.7}, {"member": "Ti(CH3CH(CH3)O)4 + CH3 → Ti(CH3CH(CH3)O)3(CH3C(CH3)O) + CH4", "ωB97M-V": -63.1, "PW6B95-D3(BJ)": -72.8, "PBE0-D3(BJ)": -68.1, "r²SCAN-D4": -69.4}, {"member": "Ti(CH3CH(CH3)O)4 + H → Ti(CH3CH(CH2)O)(CH3CH(CH3)O)3 + H2", "ωB97M-V": -1.6, "PW6B95-D3(BJ)": -2.8, "PBE0-D3(BJ)": 0.3, "r²SCAN-D4": -20.6}, {"member": "Ti(CH3CH(CH3)O)4 + H → Ti(CH3CH(CH3)O)3(CH3C(CH3)O) + H2", "ωB97M-V": -55.5, "PW6B95-D3(BJ)": -64.6, "PBE0-D3(BJ)": -57.0, "r²SCAN-D4": -78.2}, {"member": "Ti(CH3CH(CH3)O)4 + OH → Ti(CH3CH(CH2)O)(CH3CH(CH3)O)3 + H2O", "note": "Its own record has doubts.", "ωB97M-V": -60.1, "PW6B95-D3(BJ)": -58.2, "PBE0-D3(BJ)": -62.6, "r²SCAN-D4": -70.2}, {"member": "Ti(CH3CH(CH3)O)4 + OH → Ti(CH3CH(CH3)O)3(CH3C(CH3)O) + H2O", "ωB97M-V": -114.0, "PW6B95-D3(BJ)": -120.0, "PBE0-D3(BJ)": -119.8, "r²SCAN-D4": -127.8}], "agreement": {"margin": 4.0, "all methods": {"on_each_member's_sign": {"agree": 5, "disagree": 0, "too_close_to_tell": 1}, "on_each_pair's_order": {"agree": 11, "disagree": 3, "too_close_to_tell": 1}}, "PW6B95-D3(BJ) against ωB97M-V": {"on_each_member's_sign": {"agree": 5, "disagree": 0, "too_close_to_tell": 1}, "on_each_pair's_order": {"agree": 13, "disagree": 1, "too_close_to_tell": 1}, "mean_difference": -4.32, "mean_absolute_difference_as_percent_of_the_mean_size": 9.8, "mean_absolute_difference_in_changes_between_members_as_percent_of_their_mean_size": 11.8}, "PBE0-D3(BJ) against ωB97M-V": {"on_each_member's_sign": {"agree": 5, "disagree": 0, "too_close_to_tell": 1}, "on_each_pair's_order": {"agree": 14, "disagree": 0, "too_close_to_tell": 1}, "mean_difference": -2.42, "mean_absolute_difference_as_percent_of_the_mean_size": 6.0, "mean_absolute_difference_in_changes_between_members_as_percent_of_their_mean_size": 6.9}, "r²SCAN-D4 against ωB97M-V": {"on_each_member's_sign": {"agree": 5, "disagree": 0, "too_close_to_tell": 1}, "on_each_pair's_order": {"agree": 11, "disagree": 3, "too_close_to_tell": 1}, "mean_difference": -12.4, "mean_absolute_difference_as_percent_of_the_mean_size": 24.5, "mean_absolute_difference_in_changes_between_members_as_percent_of_their_mean_size": 19.6}}}, {"quantity": "the enthalpy of the fastest path's highest saddle over the free reactants at 298 K, in kJ/mol", "methods_and_checks": ["Single points in def2-TZVPD in PySCF, on ωB97X-D3(BJ) structures (or in a few cases ωB97X-V's) that the learned potential OrbMol-v2 proposed, with harmonic thermal terms. Each is one reaction of free molecules in the gas, which was listed by rule, and the pair may react faster in another way. Against measurements on small molecules, ωB97M-V missed three of our five marks. Its reaction enthalpies are off by 7 kJ/mol on average (8%) in 27 cases with no transition metal, which passed, and by 20 (24%) in 14 with one, which missed. Its 16 rates of abstraction are off threefold on average, which passed. Its 12 other rates are off twentyfold, and their changes between like cases by 106%, which missed. The worst are its only two of transition metals: Ti(NMe2)4 with NH3 is ten million times too slow, for no known reason, and Fe(CO)4 with H2, which changes spin, 20,000 times too fast. Its 20 activation energies are off by 7 kJ/mol (42%), which missed. In that order CCSD(T), which lacks that Ti case, is off by 6%, 16%, elevenfold, eightfold and 21%. Four more cases have no calculated rate. Nearly all the rates are of silanes and germanes, and none is of Mo, W, Ru, Rh or Ir, nor of an exchange between centres, a silylation, an addition to an oxo or a transfer of O."], "members": [{"member": "Ti(CH3CH(CH3)O)4 + CH3 → Ti(CH3CH(CH2)O)(CH3CH(CH3)O)3 + CH4", "ωB97M-V": 50.5, "PW6B95-D3(BJ)": 41.9, "PBE0-D3(BJ)": 36.0, "r²SCAN-D4": 37.0}, {"member": "Ti(CH3CH(CH3)O)4 + CH3 → Ti(CH3CH(CH3)O)3(CH3C(CH3)O) + CH4", "ωB97M-V": 26.8, "PW6B95-D3(BJ)": 15.4, "PBE0-D3(BJ)": 9.3, "r²SCAN-D4": 8.1}, {"member": "Ti(CH3CH(CH3)O)4 + H → Ti(CH3CH(CH2)O)(CH3CH(CH3)O)3 + H2", "ωB97M-V": 39.1, "PW6B95-D3(BJ)": 30.1, "PBE0-D3(BJ)": 26.1, "r²SCAN-D4": 9.6}, {"member": "Ti(CH3CH(CH3)O)4 + H → Ti(CH3CH(CH3)O)3(CH3C(CH3)O) + H2", "ωB97M-V": 9.0, "PW6B95-D3(BJ)": -1.4, "PBE0-D3(BJ)": -6.4, "r²SCAN-D4": -22.8}, {"member": "Ti(CH3CH(CH3)O)4 + OH → Ti(CH3CH(CH2)O)(CH3CH(CH3)O)3 + H2O", "note": "Its own record has doubts.", "ωB97M-V": -20.8, "PW6B95-D3(BJ)": -28.0, "PBE0-D3(BJ)": -36.2, "r²SCAN-D4": -49.1}], "agreement": {"margin": 4.0, "all methods": {"on_each_member's_sign": {"agree": 4, "disagree": 1}, "on_each_pair's_order": {"agree": 9, "disagree": 0, "too_close_to_tell": 1}}, "PW6B95-D3(BJ) against ωB97M-V": {"on_each_member's_sign": {"agree": 4, "disagree": 0, "too_close_to_tell": 1}, "on_each_pair's_order": {"agree": 10, "disagree": 0}, "mean_difference": -9.32, "mean_absolute_difference_as_percent_of_the_mean_size": 31.9, "mean_absolute_difference_in_changes_between_members_as_percent_of_their_mean_size": 5.9}, "PBE0-D3(BJ) against ωB97M-V": {"on_each_member's_sign": {"agree": 4, "disagree": 1}, "on_each_pair's_order": {"agree": 10, "disagree": 0}, "mean_difference": -15.2, "mean_absolute_difference_as_percent_of_the_mean_size": 51.8, "mean_absolute_difference_in_changes_between_members_as_percent_of_their_mean_size": 5.7}, "r²SCAN-D4 against ωB97M-V": {"on_each_member's_sign": {"agree": 4, "disagree": 1}, "on_each_pair's_order": {"agree": 9, "disagree": 0, "too_close_to_tell": 1}, "mean_difference": -24.4, "mean_absolute_difference_as_percent_of_the_mean_size": 83.3, "mean_absolute_difference_in_changes_between_members_as_percent_of_their_mean_size": 27.4}}}]}